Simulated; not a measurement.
{"property": "segregation of a dopant, solute or vacancy to a planar fault", "host": "GaAs", "host_structure": "zinc-blende", "fault": "extrinsic stacking fault on (1 1 1)", "guest": "C on a site of Ga, at a charge of +1", "series": ["Guests on sites of Ga at the extrinsic stacking fault on (1 1 1) in zinc-blende GaAs"], "definition": "A segregation energy is that of the cell with the guest at a site, less that with it at the reference, 11.1 Å from the fault's middle. A negative one means that the fault binds the guest. The cell has a uniform background of opposite charge, and no free carriers. The record is for this charge alone, which needn't be the stable one. The fault is polar: in r²SCAN an electron's potential energy steps by +0.003 eV across it, as the height rises towards the cation face. So a positive guest lies 0.003 eV higher anywhere below the fault, until free carriers screen the step. Its energies are shifted to count from the crystal on the other side, with the repeated cell's own field taken out. Every method takes r²SCAN's step, so they agree more than they otherwise would. ", "method": "r²SCAN in VASP 6.6.1, with plane waves and PAW, in a fixed periodic cell of 168 sites, in which the faults lie 23 Å apart and the guest 13.9 Å from its images. The learned potential PET-MAD, which knows no charge, relaxed 24 starts, with the guest or its neighbours pushed off each site. r²SCAN relaxed every atom, from each ideal site, shaken and without symmetry. It took the PAW files As, Ga and C, and our own optimiser moved the atoms. Any Bader charges are critic2's, on VASP's grid, and any moments are within the PAW spheres. The plane waves had a cutoff of 500 eV, with Gaussian smearing of 0.01 eV, and energies are taken to zero width. The k-mesh was 2×2×1, shifted off Γ. Each final structure was run with and without spin, unless it had closed shells and a gap of over 0.4 eV, and the lower state kept. HSE06 and PBEsol repeated the main sites as single points on r²SCAN's structures, at 500 and 500 eV. The structures were scaled by 1.002 for PBEsol, which brings the pure host to that functional's own volume. HSE06 began from r²SCAN's spin, at the one k-point (¼, ¼, ¼) and with a coarser grid for the orbitals, and its energies add r²SCAN's change from those to its own mesh and grid. There is no spin–orbit coupling, and no vibration or temperature. Neighbours are listed out to 3.00 Å, or to 1.22 times the nearest one's distance if that is more. The clean fault's and the perfect crystal's values are from smaller cells, with their own meshes and cutoffs. VASP's warning BRMIX is harmless where it comes from starting a charged cell with neutral atoms' densities.", "known_errors": "No segregation energy has been checked against a measurement. Wider or longer cells moved ten guests' energies by 0.003 eV (3%) on average, and at most by 0.019. A search with about three times the starts, and harder shakes, changed one of 32 cases drawn at random by over 0.01 eV: an interstitial H, by 0.08. None of those guests had a lone pair. Any checks and tests that are quoted were made in another program, our DFT code, on like cells. On 33 cases in semiconductors, the two programs' segregation energies differed on average by 0.005 eV (2%) in r²SCAN and 0.004 (2%) in HSE06, and at most by 0.04 of 1.5 eV.", "segregation_energy_on_the_site_nearest_the_fault's_middle_eV": {"r2SCAN": -0.013, "HSE06": -0.017, "PBEsol": -0.016}, "agreement": "The methods agree on the sign. They span 0.004, or 26% of their mean size.", "lowest_site_near_the_fault": {"height_ang": 5.34, "segregation_energy_eV": {"r2SCAN": -0.032, "HSE06": -0.033, "PBEsol": -0.034}}, "sites": [{"height_ang": -1.23, "segregation_energy_eV": {"r2SCAN": -0.013, "HSE06": -0.017, "PBEsol": -0.016}, "r2SCAN": {"without_the_guest": {"stacking": "cubic", "neighbours_ang": "4 As at 2.456"}, "neighbours_ang": "4 As at 2.114", "move_off_the_site_ang": 0.0, "bader_charge_e": -0.8, "gap_on_a_mesh_that_misses_the_band_edges_eV": 1.07}}, {"height_ang": 2.05, "segregation_energy_eV": {"r2SCAN": 0.028, "HSE06": 0.022, "PBEsol": 0.017}, "r2SCAN": {"without_the_guest": {"stacking": "hexagonal", "neighbours_ang": "3 As at 2.458, 1 As at 2.470"}, "neighbours_ang": "3 As at 2.111, 1 As at 2.144", "move_off_the_site_ang": 0.03, "bader_charge_e": -0.8, "gap_on_a_mesh_that_misses_the_band_edges_eV": 1.08}}, {"height_ang": -4.52, "segregation_energy_eV": {"r2SCAN": 0.036}, "r2SCAN": {"without_the_guest": {"stacking": "hexagonal", "neighbours_ang": "3 As at 2.458, 1 As at 2.469"}, "neighbours_ang": "3 As at 2.111, 1 As at 2.144", "move_off_the_site_ang": 0.02, "bader_charge_e": -0.8, "gap_on_a_mesh_that_misses_the_band_edges_eV": 1.04}}, {"height_ang": 5.34, "segregation_energy_eV": {"r2SCAN": -0.032, "HSE06": -0.033, "PBEsol": -0.034}, "r2SCAN": {"without_the_guest": {"stacking": "cubic", "neighbours_ang": "4 As at 2.457"}, "neighbours_ang": "4 As at 2.113", "move_off_the_site_ang": 0.01, "bader_charge_e": -0.8, "gap_on_a_mesh_that_misses_the_band_edges_eV": 1.04}}, {"height_ang": 8.61, "segregation_energy_eV": {"r2SCAN": -0.004}, "r2SCAN": {"without_the_guest": {"stacking": "cubic", "neighbours_ang": "4 As at 2.456"}, "neighbours_ang": "4 As at 2.117", "move_off_the_site_ang": 0.0, "bader_charge_e": -0.8, "gap_on_a_mesh_that_misses_the_band_edges_eV": 1.02}}, {"height_ang": -11.07, "role": "the reference", "stands_at_eV": 0.003, "r2SCAN": {"without_the_guest": {"stacking": "cubic", "neighbours_ang": "4 As at 2.456"}, "neighbours_ang": "4 As at 2.117", "move_off_the_site_ang": 0.0, "bader_charge_e": -0.8, "gap_on_a_mesh_that_misses_the_band_edges_eV": 1.02}}], "clean_fault_r2SCAN": {"energy_mJ_per_m2": 49.5, "expansion_along_the_normal_ang": 0.04, "volume_for_each_site_ang3": 22.85}, "perfect_crystal_r2SCAN": {"space_group": "F-43m (216)", "unstrained_cell_to_which_the_indices_refer": {"a_ang": 5.672, "b_ang": 5.672, "c_ang": 5.672, "alpha": 90.0, "beta": 90.0, "gamma": 90.0}, "bulk_modulus_at_fixed_shape_and_sites_GPa": 74, "unstrained_gap_on_its_own_denser_mesh_eV": 0.98}, "structures_r2SCAN": {"about": "The atoms are those nearest the guest, in Å from it, with z along the fault's normal.", "cell_ang": [[12.032, -6.947, 0.0], [0.0, 13.893, 0.0], [0.0, 0.0, 22.962]], "at_a_height_of_-1.23_ang": ["C 0.000 0.000 0.000", "As -1.722 -0.994 -0.711", "As 0.002 0.002 2.114", "As 0.002 1.991 -0.711", "As 1.725 -0.994 -0.711", "Ga -1.994 1.154 3.180", "Ga 0.002 -2.303 3.181", "Ga 1.998 1.154 3.179", "Ga -1.924 -3.427 0.024", "Ga -3.930 0.048 0.024", "Ga 1.928 -3.426 0.024", "Ga -2.003 3.383 0.024", "Ga 2.007 3.383 0.024", "Ga 3.933 0.047 0.024", "Ga -1.934 -1.116 -3.253", "Ga 0.002 2.237 -3.252", "Ga 1.939 -1.116 -3.252", "As 0.002 0.002 -4.197"], "at_the_reference": ["C 0.000 0.000 0.000", "As -0.001 -0.001 2.114", "As 1.728 0.998 -0.706", "As 0.000 -1.996 -0.706", "As -1.729 0.998 -0.706", "Ga -0.001 2.302 3.180", "Ga -1.995 -1.152 3.180", "Ga 1.993 -1.152 3.180", "Ga 0.001 -2.227 -3.233", "Ga -1.929 1.114 -3.233", "Ga 1.930 1.114 -3.233", "Ga 1.928 3.427 0.027", "Ga 3.932 -0.044 0.026", "Ga -2.003 -3.383 0.027", "Ga -3.931 -0.044 0.027", "Ga 2.004 -3.384 0.026", "Ga -1.929 3.427 0.027"]}, "run_times": ["r²SCAN relaxation of the perfect crystal, in VASP (2 atoms): 119 s on 16 vCPUs (AMD EPYC).", "r²SCAN relaxation of a fault, with single points of it and of the perfect crystal, in VASP, 2 runs (14 to 32 atoms): 444 to 1,032 s each on 32 vCPUs (AMD EPYC).", "a search of a guest's sites and forms on the learned potential PET-MAD (168 atoms): 99 s on 16 vCPUs (AMD EPYC).", "r²SCAN runs of the wide cell without a guest, in VASP, 2 runs (168 atoms): 809 to 2,397 s each on 32 vCPUs (AMD EPYC).", "r²SCAN relaxation and single point of a guest at one site, in VASP, 6 runs (168 atoms): 2,131 to 3,537 s each on 32 vCPUs (AMD EPYC, Intel Xeon).", "HSE06 single points on r²SCAN's structures, in VASP, 4 runs (168 atoms): 2,651 to 3,505 s each on 32 vCPUs (AMD EPYC).", "PBEsol search for the perfect crystal's volume, in VASP (2 atoms): 22 s on 16 vCPUs (Intel Xeon).", "PBEsol single points on r²SCAN's structures, in VASP, 4 runs (168 atoms): 395 to 450 s each on 32 vCPUs (AMD EPYC)."]}